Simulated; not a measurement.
{"formula": "Rb2SiS4", "space_group": "C2/m", "property": "band gap", "method": {"name": "HSE06, without phonons or spin–orbit coupling, but for the values that name the coupling", "program": "dft", "known_error": "In our tests on 150 semiconductors to which it gave 1 to 4 eV, HSE06 missed the measured gap by 0.3 eV on average, and was up to about 1 eV too narrow in ionic ones."}, "notes": ["Coordinates of k are in the reciprocal axes of the conventional cell."], "values": {"band_gap_eV": 3.6, "gap_type": "indirect, but nearly direct", "valence_top_at": "zone-boundary point k = (1, 0, 0)", "conduction_bottom_at": "zone-boundary point k = (1, 0, −0.5)", "least_direct_gap_eV": 3.62, "least_direct_gap_at": "zone-boundary point k = (1, 0, −0.5)", "band_gap_with_spin_orbit_eV": 3.6}, "structure": {"cell": {"a": 14.055, "b": 7.068, "c": 9.361, "beta": 122.52}, "sites": [["Rb", "4i", 0.0861, 0, 0.3494], ["Rb", "4i", 0.3383, 0, 0.2106], ["Si", "4i", 0.3416, 0, 0.793], ["S", "4i", 0.1829, 0, 0.7568], ["S", "4i", 0.3741, 0, 0.6035], ["S", "8j", 0.085, 0.2562, 0.0374]], "relaxed_in": "r²SCAN+rVV10", "starting_structure": "a guess, made by putting other elements into another crystal's structure, and relaxing or resizing it with learned potentials"}, "ground_state": {"method": "r²SCAN+rVV10", "program": "dft", "energy_above_hull_meV_per_atom": 0, "band_gap_eV": 2.81, "magnetic_order": "none"}, "notes_on_the_results": {"notes": ["Spin–orbit coupling doesn't change the gap in r²SCAN on this structure, and so is taken not to change HSE06's."]}, "run_times": {"this_property": ["HSE06 single point with band energies (14 atoms, 30 k-points, bands at 4 k-points): 18 s on 16 vCPUs (AMD EPYC).", "r²SCAN single point (14 atoms, 30 k-points): 7 s on 4 vCPUs (AMD EPYC).", "r²SCAN single point (14 atoms, 108 k-points): 10 s on 16 vCPUs (AMD EPYC).", "r²SCAN single point with band energies (14 atoms, 30 k-points, bands at 74 k-points): 8 s on 16 vCPUs (AMD EPYC).", "r²SCAN single point with band energies (14 atoms, 30 k-points, bands at 28 k-points): 9 s on 4 vCPUs (AMD EPYC).", "r²SCAN+SOC single point with band energies (14 atoms, 30 k-points, with a search for the band edges over many further k-points): 15 s on 16 vCPUs (AMD EPYC).", "Together these used 15 vCPU-minutes.", "Of these, the runs added for a study of the band edges with spin–orbit coupling (methods run: r²SCAN, r²SCAN+SOC) used 9.9 vCPU-minutes.", "A calculation may also rest on runs that weren't added for it."]}}